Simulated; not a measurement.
{"material": "Pa-3 MgTe₂(100) on Pbca HfO₂(001)", "family": "junctions of semiconductors and insulators", "design": {"substrate": "HfO2 Pbca", "film": "MgTe2", "fit": 1}, "method": "One abrupt interface between two stoichiometric slabs in vacuum, at 0 K, with the film strained to the substrate. Indices are on the axes of each space group's standard setting. Each crystal was relaxed beforehand in r²SCAN+rVV10 in VASP. The learned potential PET-MAD ranked its faces and endings, and with D3 chose the arrangement, and but for magnetic metals and some other magnets set the film's thinning and inner displacements and each slab's far face, which DFT holds as they are. r²SCAN+rVV10 in our DFT code (PAW, 480 eV, dipole correction) relaxed up to 6 Å on each side of the interface, and the same atoms of each slab alone, for up to three pairs of endings. The values are those of the pair with the highest work of separation less the cost of its two cuts, which is the potential's less what the bare slabs gain in DFT. Band edges are those of the unstrained bulk crystals in HSE06, plus any spin–orbit shift from r²SCAN in VASP, lined up by the atoms' potentials in each slab's middle, and followed to the interface along any field there.", "check_against_measurements": {"summary": "The valence offsets were compared with published measurements on 103 pairs, whatever face was measured, and the conduction offsets on 40, many of them derived from measured gaps. They were 0.91 and 0.93 eV off (root mean square). Half of the valence offsets were within 0.38 eV, but 19 missed by over 1 eV, and the worst by 3.9 eV. Sorted afterwards, those with a face that is said to be made neutral by a partly filled plane, or with a warning of a field, did no better than predicting no change, and those with a gap of over 6 eV were about 1.2 eV off. The work and the dipole are unchecked. About a fifth of the library was added after this comparison: most of its magnets, ordered alloys and semimetals, every crystal of over 24 atoms, and those with Pr, Nd or a noble gas.", "properties": {"valence offset": {"bar": "missed, with a mean error in a change of 0.92 eV, against a bar of 0.35 and 1.76 for predicting no change", "least_change_taken_as_resolved": "0.95 eV"}, "conduction offset": {"bar": "missed, with a mean error in a change of 0.70 eV, against a bar of 0.35 and 1.42 for predicting no change", "least_change_taken_as_resolved": "0.95 eV"}}}, "warnings": ["Nothing tests how far the two crystals would react in time, or whether this interface could be grown. Other faces, endings or oxygen contents can give very different values."], "caution": "Some of these results are doubtful; see the notes after them.", "substrate": {"formula": "HfO2", "space_group": "Pbca", "lattice_lengths_A": [5.037, 9.968, 5.214], "face": "(001)", "cells_in_the_ending": 1, "outer_planes_before_relaxing": "O₂, O₂ at 0.6 Å, Hf₂ at 1.1 Å, Hf₂ at 1.4 Å (the cut goes through a plane of O₄, and leaves it partly filled, with O₂)", "on_the_relaxed_bare_face": "each element's outermost atom lies at a depth of 0.0 Å for O and 1.0 Å for Hf", "hse06_gap_eV": 6.01, "r2scan_rvv10_gap_without_spin_orbit_coupling_eV": 4.88, "spin_orbit_coupling_included": true, "bare_ionisation_energy_eV": 9.21, "bare_electron_affinity_eV": 3.2}, "film": {"formula": "MgTe2", "space_group": "Pa-3", "lattice_lengths_A": [7.043, 7.043, 7.043], "face": "(100)", "cells_in_the_ending": 1, "outer_planes_before_relaxing": "Te₂, Mg₂ at 0.8 Å, Te₂ at 1.6 Å", "on_the_relaxed_bare_face": "each element's outermost atom lies at a depth of 0.0 Å for Te and 1.1 Å for Mg", "note": "The lattice lengths are the unstrained crystal's, and the bare levels the strained film's.", "hse06_gap_eV": 1.74, "r2scan_rvv10_gap_without_spin_orbit_coupling_eV": 1.33, "spin_orbit_coupling_included": true, "bare_ionisation_energy_eV": 5.54, "bare_electron_affinity_eV": 3.79}, "fit": "2 cells of MgTe₂(100) on 2 of HfO₂(001), with [01-1] along [010], in 100.4 Å² and 252 atoms; the film is strained by +1.1% and +0.1% in the plane and −0.2% along its normal", "values": {"valence_offset_eV": 3.88, "conduction_offset_eV": -0.38, "work_of_separation_J_per_m2": 0.76, "shortest_distance_across_A": 1.98, "interface_dipole_eV": 0.21, "alignment": "straddling (type I), with the lower conduction edge in MgTe₂ and the higher valence edge in MgTe₂"}, "standard_errors": {}, "definitions": {"valence_offset_eV": "The film's valence edge less the substrate's.", "conduction_offset_eV": "The film's conduction edge less the substrate's.", "work_of_separation_J_per_m2": "The energy to part the interface into two relaxed slabs, with the film still strained.", "shortest_distance_across_A": "The shortest distance between an atom of the substrate and one of the film.", "interface_dipole_eV": "How far joining raises the film's levels against the substrate's, from where a common vacuum level puts them."}, "search": ["the learned potential PET-MAD, with D3's dispersion, relaxed 32 placings, and has a work of separation of 0.85 J/m² for this one", "HfO₂ ends, before relaxing and in one cell of its face, in O₂, O₂ at 0.6 Å, Hf₂ at 1.1 Å, Hf₂ at 1.4 Å (the cut goes through a plane of O₄, and leaves it partly filled, with O₂)", "MgTe₂ ends, before relaxing and in one cell of its face, in Te₂, Mg₂ at 0.8 Å, Te₂ at 1.6 Å"], "other_endings": [], "bonding": "shortest distance across 1.98 Å (Mg–O, the film's atom first); contacts within 1.17 times their covalent radii and 0.7 Å of both atoms' shortest: Mg–O 6.0 per nm² at 1.98–2.07 Å, Te–Hf 7.0 per nm² at 2.96–3.47 Å", "structure": {"cell_A": [[0.0, 9.968, 0.0], [-10.074, 0.0, 0.0], [0.0, 0.0, 56.0]], "symbols": "O O O O Hf Hf Hf Hf O O O O O O O O Hf Hf Hf Hf O O O O O O O O Hf Hf Hf Hf O O O O O O O O Hf Hf Hf Hf O O O O O O O O Hf Hf Hf Hf O O O O O O O O Hf Hf Hf Hf O O O O O O O O Hf Hf Hf Hf O O O O O O O O Hf Hf Hf Hf O O O O O O O O Hf Hf Hf Hf O O O O O O O O Hf Hf Hf Hf O O O O O O O O Hf Hf Hf Hf O O O O O O O O Hf Hf Hf Hf O O O O O O O O Hf Hf Hf Hf O O O O O O O O Hf Hf Hf Hf O O O O Te Te Mg Mg Te Te Te Te Mg Mg Te Te Te Te Mg Mg Te Te Te Te Mg Mg Te Te Te Te Mg Mg Te Te Te Te Mg Mg Te Te Te Te Mg Mg Te Te Te Te Mg Mg Te Te Te Te Mg Mg Te Te Te Te Mg Mg Te Te Te Te Mg Mg Te Te Te Te Mg Mg Te Te Te Te Mg Mg Te Te Te Te Mg Mg Te Te", "substrate_atoms": 168, "positions_from_the_learned_potential_A": [[-2.42, 4.96, 6.99], [-0.1, 9.94, 6.99], [-2.82, 7.79, 7.25], [-4.73, 2.81, 7.25], [-1.25, 3.78, 8.02], [-1.27, 8.76, 8.02], [-3.48, 6.2, 8.19], [-4.07, 1.21, 8.19], [-2.14, 2.09, 8.6], [-0.37, 7.07, 8.6], [-2.44, 4.78, 9.5], [-5.11, 9.77, 9.5], [-9.98, 4.8, 9.32], [-2.61, 9.78, 9.32], [-4.61, 2.19, 9.96], [-2.94, 7.17, 9.95], [-1.17, 6.12, 10.47], [-1.35, 1.14, 10.47], [-3.74, 3.84, 10.85], [-3.81, 8.82, 10.85], [-0.59, 7.86, 11.35], [-1.93, 2.87, 11.35], [-4.99, 5.19, 11.9], [-2.56, 0.21, 11.9], [-2.47, 5.25, 12.07], [-0.05, 0.27, 12.07], [-3.18, 7.89, 12.65], [-4.37, 2.9, 12.65], [-1.23, 3.84, 13.11], [-1.29, 8.82, 13.11], [-3.81, 6.13, 13.48], [-3.75, 1.15, 13.48], [-1.86, 2.08, 13.94], [-0.66, 7.07, 13.94], [-2.53, 4.75, 14.53], [-5.02, 9.73, 14.53], [-0.01, 4.75, 14.66], [-2.51, 9.73, 14.66], [-4.37, 2.08, 15.25], [-3.18, 7.07, 15.25], [-1.29, 6.13, 15.72], [-1.23, 1.15, 15.72], [-3.75, 3.84, 16.08], [-3.81, 8.82, 16.08], [-0.66, 7.89, 16.54], [-1.86, 2.9, 16.54], [-5.02, 5.22, 17.14], [-2.53, 0.23, 17.14], [-2.51, 5.22, 17.26], [-0.01, 0.23, 17.26], [-3.18, 7.89, 17.86], [-4.37, 2.9, 17.86], [-1.23, 3.84, 18.32], [-1.29, 8.82, 18.32], [-3.81, 6.13, 18.69], [-3.75, 1.15, 18.69], [-1.86, 2.08, 19.15], [-0.66, 7.07, 19.15], [-2.56, 4.72, 19.76], [-4.99, 9.7, 19.76], [-0.04, 4.77, 19.93], [-2.47, 9.77, 19.91], [-4.44, 2.11, 20.47], [-3.12, 7.1, 20.48], [-1.29, 6.13, 20.92], [-1.22, 1.2, 20.93], [-3.81, 3.85, 21.29], [-3.72, 8.86, 21.27], [-0.5, 7.81, 21.78], [-2.04, 2.83, 21.93], [-5.14, 5.13, 22.47], [-2.46, 0.26, 22.45], [-2.59, 5.21, 22.36], [-9.99, 0.2, 22.32], [-2.95, 7.98, 23.17], [-4.67, 2.84, 23.06], [-1.45, 3.95, 23.67], [-1.07, 8.79, 23.49], [-3.9, 6.32, 23.65], [-3.78, 1.26, 23.73], [-2.25, 2.31, 24.65], [-0.25, 7.32, 24.47], [-2.57, 5.46, 24.81], [-5.06, 0.16, 24.76], [-7.45, 4.96, 6.99], [-5.14, 9.94, 6.99], [-7.86, 7.79, 7.25], [-9.77, 2.81, 7.25], [-6.29, 3.78, 8.02], [-6.31, 8.76, 8.02], [-8.52, 6.2, 8.19], [-9.11, 1.21, 8.19], [-7.18, 2.09, 8.6], [-5.41, 7.07, 8.6], [-7.48, 4.78, 9.5], [-0.08, 9.77, 9.5], [-4.94, 4.8, 9.32], [-7.64, 9.78, 9.32], [-9.65, 2.19, 9.96], [-7.98, 7.17, 9.95], [-6.2, 6.12, 10.47], [-6.39, 1.14, 10.47], [-8.78, 3.84, 10.85], [-8.85, 8.82, 10.85], [-5.63, 7.86, 11.35], [-6.97, 2.87, 11.35], [-10.03, 5.19, 11.9], [-7.6, 0.21, 11.9], [-7.5, 5.25, 12.07], [-5.09, 0.27, 12.07], [-8.22, 7.89, 12.65], [-9.41, 2.9, 12.65], [-6.27, 3.84, 13.11], [-6.33, 8.82, 13.11], [-8.84, 6.13, 13.48], [-8.79, 1.15, 13.48], [-6.89, 2.08, 13.94], [-5.7, 7.07, 13.94], [-7.57, 4.75, 14.53], [-10.06, 9.73, 14.53], [-5.05, 4.75, 14.66], [-7.54, 9.73, 14.66], [-9.41, 2.08, 15.25], [-8.22, 7.07, 15.25], [-6.33, 6.13, 15.72], [-6.27, 1.15, 15.72], [-8.79, 3.84, 16.08], [-8.84, 8.82, 16.08], [-5.7, 7.89, 16.54], [-6.89, 2.9, 16.54], [-10.06, 5.22, 17.14], [-7.57, 0.23, 17.14], [-7.54, 5.22, 17.26], [-5.05, 0.23, 17.26], [-8.22, 7.89, 17.86], [-9.41, 2.9, 17.86], [-6.27, 3.84, 18.32], [-6.33, 8.82, 18.32], [-8.84, 6.13, 18.69], [-8.79, 1.15, 18.69], [-6.89, 2.08, 19.15], [-5.7, 7.07, 19.15], [-7.6, 4.71, 19.79], [-10.02, 9.72, 19.75], [-5.08, 4.78, 19.92], [-7.5, 9.77, 19.94], [-9.47, 2.12, 20.48], [-8.15, 7.08, 20.45], [-6.35, 6.12, 20.93], [-6.27, 1.19, 20.94], [-8.88, 3.85, 21.35], [-8.76, 8.83, 21.29], [-5.41, 7.71, 21.95], [-7.15, 2.75, 21.97], [-0.07, 5.21, 22.52], [-7.5, 0.21, 22.55], [-7.62, 5.14, 22.39], [-5.0, 0.19, 22.31], [-7.94, 7.81, 23.04], [-9.7, 2.88, 23.18], [-6.47, 3.81, 23.67], [-6.13, 8.83, 23.56], [-8.79, 6.2, 23.83], [-8.85, 1.22, 23.82], [-7.37, 2.29, 24.78], [-5.36, 7.28, 24.64], [-7.25, 5.33, 24.83], [-0.34, 0.34, 24.73], [-9.99, 2.56, 48.98], [-1.1, 8.72, 49.01], [-7.52, 1.41, 47.93], [-2.29, 1.2, 47.94], [-4.94, 9.88, 47.49], [-3.8, 3.76, 47.49], [-1.2, 1.34, 45.36], [-2.35, 7.49, 45.34], [-4.83, 3.81, 44.67], [-4.89, 8.86, 44.67], [-3.49, 1.33, 43.83], [-2.36, 5.18, 43.84], [-9.92, 2.69, 41.91], [-0.98, 8.81, 41.92], [-7.4, 1.33, 41.12], [-2.36, 1.33, 41.11], [-4.88, 9.94, 40.33], [-3.75, 3.82, 40.32], [-1.23, 1.33, 38.4], [-2.36, 7.45, 38.39], [-4.88, 3.82, 37.6], [-4.88, 8.8, 37.6], [-3.49, 1.33, 36.8], [-2.36, 5.18, 36.81], [-9.92, 2.69, 34.88], [-0.98, 8.81, 34.89], [-7.4, 1.33, 34.09], [-2.36, 1.33, 34.09], [-4.88, 9.94, 33.3], [-3.75, 3.82, 33.29], [-1.23, 1.33, 31.37], [-2.36, 7.45, 31.36], [-4.93, 3.93, 30.59], [-4.93, 8.73, 30.63], [-3.65, 1.32, 29.95], [-2.37, 5.14, 29.77], [-9.77, 2.51, 27.79], [-0.59, 8.63, 27.54], [-7.14, 1.82, 26.75], [-1.41, 1.17, 26.15], [-4.18, 0.66, 27.18], [-4.46, 3.79, 26.25], [-4.96, 7.54, 48.98], [-6.14, 3.74, 49.01], [-2.48, 6.39, 47.93], [-7.33, 6.18, 47.94], [-9.97, 4.9, 47.49], [-8.84, 8.74, 47.49], [-6.23, 6.32, 45.36], [-7.39, 2.5, 45.34], [-9.86, 8.8, 44.67], [-9.93, 3.87, 44.67], [-8.53, 6.31, 43.83], [-7.4, 0.19, 43.84], [-4.88, 7.67, 41.91], [-6.01, 3.82, 41.92], [-2.36, 6.32, 41.12], [-7.4, 6.31, 41.11], [-9.91, 4.95, 40.33], [-8.79, 8.8, 40.32], [-6.27, 6.31, 38.4], [-7.4, 2.46, 38.39], [-9.92, 8.8, 37.6], [-9.91, 3.82, 37.6], [-8.53, 6.31, 36.8], [-7.4, 0.19, 36.81], [-4.88, 7.67, 34.88], [-6.01, 3.82, 34.89], [-2.36, 6.32, 34.09], [-7.4, 6.31, 34.09], [-9.91, 4.95, 33.3], [-8.79, 8.8, 33.29], [-6.27, 6.31, 31.37], [-7.4, 2.46, 31.36], [-9.89, 8.81, 30.45], [-9.91, 3.84, 30.62], [-8.56, 6.3, 29.81], [-7.34, 0.29, 29.66], [-4.27, 7.84, 27.86], [-6.43, 4.32, 28.08], [-2.39, 5.92, 26.81], [-6.33, 6.47, 26.2], [-10.04, 4.81, 26.27], [-7.96, 8.91, 26.43]], "relaxed_positions_A": [[-2.42, 4.96, 6.99], [-0.1, 9.94, 6.99], [-2.82, 7.79, 7.25], [-4.73, 2.81, 7.25], [-1.25, 3.78, 8.02], [-1.27, 8.76, 8.02], [-3.48, 6.2, 8.19], [-4.07, 1.21, 8.19], [-2.14, 2.09, 8.6], [-0.37, 7.07, 8.6], [-2.44, 4.78, 9.5], [-5.11, 9.77, 9.5], [-9.98, 4.8, 9.32], [-2.61, 9.78, 9.32], [-4.61, 2.19, 9.96], [-2.94, 7.17, 9.95], [-1.17, 6.12, 10.47], [-1.35, 1.14, 10.47], [-3.74, 3.84, 10.85], [-3.81, 8.82, 10.85], [-0.59, 7.86, 11.35], [-1.93, 2.87, 11.35], [-4.99, 5.19, 11.9], [-2.56, 0.21, 11.9], [-2.47, 5.25, 12.07], [-0.05, 0.27, 12.07], [-3.18, 7.89, 12.65], [-4.37, 2.9, 12.65], [-1.23, 3.84, 13.11], [-1.29, 8.82, 13.11], [-3.81, 6.13, 13.48], [-3.75, 1.15, 13.48], [-1.86, 2.08, 13.94], [-0.66, 7.07, 13.94], [-2.53, 4.75, 14.53], [-5.02, 9.73, 14.53], [-0.01, 4.75, 14.66], [-2.51, 9.73, 14.66], [-4.37, 2.08, 15.25], [-3.18, 7.07, 15.25], [-1.29, 6.13, 15.72], [-1.23, 1.15, 15.72], [-3.75, 3.84, 16.08], [-3.81, 8.82, 16.08], [-0.66, 7.89, 16.54], [-1.86, 2.9, 16.54], [-5.02, 5.22, 17.14], [-2.53, 0.23, 17.14], [-2.51, 5.22, 17.26], [-0.01, 0.23, 17.26], [-3.18, 7.89, 17.86], [-4.37, 2.9, 17.86], [-1.23, 3.84, 18.32], [-1.29, 8.82, 18.32], [-3.81, 6.13, 18.69], [-3.75, 1.15, 18.69], [-1.86, 2.08, 19.15], [-0.66, 7.07, 19.15], [-2.57, 4.71, 19.73], [-4.99, 9.7, 19.72], [-0.04, 4.76, 19.92], [-2.47, 9.76, 19.88], [-4.43, 2.11, 20.44], [-3.12, 7.07, 20.45], [-1.29, 6.14, 20.94], [-1.2, 1.15, 20.94], [-3.83, 3.85, 21.3], [-3.74, 8.83, 21.27], [-0.5, 7.81, 21.8], [-2.07, 2.76, 21.93], [-5.1, 5.21, 22.46], [-2.44, 0.2, 22.4], [-2.56, 5.16, 22.33], [-9.98, 0.16, 22.37], [-2.93, 7.88, 23.07], [-4.66, 2.9, 23.09], [-1.4, 3.89, 23.66], [-1.11, 8.77, 23.6], [-3.81, 6.25, 23.72], [-3.67, 1.29, 23.64], [-2.25, 2.35, 24.66], [-0.23, 7.3, 24.48], [-2.43, 5.32, 24.79], [-4.67, -0.0, 24.66], [-7.45, 4.96, 6.99], [-5.14, 9.94, 6.99], [-7.86, 7.79, 7.25], [-9.77, 2.81, 7.25], [-6.29, 3.78, 8.02], [-6.31, 8.76, 8.02], [-8.52, 6.2, 8.19], [-9.11, 1.21, 8.19], [-7.18, 2.09, 8.6], [-5.41, 7.07, 8.6], [-7.48, 4.78, 9.5], [-0.08, 9.77, 9.5], [-4.94, 4.8, 9.32], [-7.64, 9.78, 9.32], [-9.65, 2.19, 9.96], [-7.98, 7.17, 9.95], [-6.2, 6.12, 10.47], [-6.39, 1.14, 10.47], [-8.78, 3.84, 10.85], [-8.85, 8.82, 10.85], [-5.63, 7.86, 11.35], [-6.97, 2.87, 11.35], [-10.03, 5.19, 11.9], [-7.6, 0.21, 11.9], [-7.5, 5.25, 12.07], [-5.09, 0.27, 12.07], [-8.22, 7.89, 12.65], [-9.41, 2.9, 12.65], [-6.27, 3.84, 13.11], [-6.33, 8.82, 13.11], [-8.84, 6.13, 13.48], [-8.79, 1.15, 13.48], [-6.89, 2.08, 13.94], [-5.7, 7.07, 13.94], [-7.57, 4.75, 14.53], [-10.06, 9.73, 14.53], [-5.05, 4.75, 14.66], [-7.54, 9.73, 14.66], [-9.41, 2.08, 15.25], [-8.22, 7.07, 15.25], [-6.33, 6.13, 15.72], [-6.27, 1.15, 15.72], [-8.79, 3.84, 16.08], [-8.84, 8.82, 16.08], [-5.7, 7.89, 16.54], [-6.89, 2.9, 16.54], [-10.06, 5.22, 17.14], [-7.57, 0.23, 17.14], [-7.54, 5.22, 17.26], [-5.05, 0.23, 17.26], [-8.22, 7.89, 17.86], [-9.41, 2.9, 17.86], [-6.27, 3.84, 18.32], [-6.33, 8.82, 18.32], [-8.84, 6.13, 18.69], [-8.79, 1.15, 18.69], [-6.89, 2.08, 19.15], [-5.7, 7.07, 19.15], [-7.61, 4.71, 19.74], [-10.03, 9.71, 19.73], [-5.09, 4.78, 19.91], [-7.51, 9.75, 19.92], [-9.45, 2.09, 20.46], [-8.17, 7.07, 20.42], [-6.35, 6.16, 20.96], [-6.28, 1.18, 20.96], [-8.87, 3.83, 21.35], [-8.74, 8.81, 21.33], [-5.47, 7.79, 21.87], [-7.07, 2.8, 21.9], [-0.05, 5.2, 22.49], [-7.49, 0.23, 22.53], [-7.62, 5.14, 22.36], [-4.98, 0.26, 22.26], [-7.9, 7.78, 22.94], [-9.66, 2.84, 23.14], [-6.46, 3.86, 23.66], [-6.03, 8.9, 23.65], [-8.77, 6.25, 23.8], [-8.84, 1.15, 23.88], [-7.37, 2.39, 24.72], [-5.28, 7.26, 24.59], [-7.25, 5.4, 24.8], [-0.43, 0.38, 24.76], [-9.72, 2.77, 49.29], [-0.82, 8.93, 49.32], [-7.24, 1.62, 48.23], [-2.01, 1.41, 48.25], [-4.66, 10.09, 47.79], [-3.52, 3.97, 47.8], [-0.92, 1.55, 45.66], [-2.07, 7.7, 45.65], [-4.55, 4.02, 44.98], [-4.61, 9.07, 44.97], [-3.22, 1.54, 44.14], [-2.09, 5.39, 44.14], [-9.64, 2.9, 42.21], [-0.7, 9.02, 42.22], [-7.12, 1.54, 41.42], [-2.09, 1.54, 41.42], [-4.6, 10.15, 40.63], [-3.47, 4.03, 40.63], [-0.96, 1.54, 38.7], [-2.08, 7.66, 38.7], [-4.6, 4.03, 37.91], [-4.6, 9.01, 37.91], [-3.22, 1.54, 37.11], [-2.09, 5.39, 37.12], [-9.64, 2.9, 35.18], [-0.7, 9.02, 35.19], [-7.12, 1.54, 34.4], [-2.09, 1.54, 34.39], [-4.6, 10.15, 33.61], [-3.47, 4.03, 33.6], [-0.96, 1.54, 31.68], [-2.08, 7.66, 31.67], [-4.65, 4.01, 30.84], [-4.59, 9.13, 30.89], [-3.16, 1.64, 29.91], [-2.16, 5.37, 30.0], [-9.66, 2.37, 27.9], [-1.97, 8.38, 26.93], [-7.15, 1.95, 26.69], [-1.54, 1.23, 26.19], [-4.51, 1.23, 27.26], [-4.6, 4.1, 26.29], [-4.68, 7.75, 49.29], [-5.86, 3.95, 49.32], [-2.21, 6.6, 48.23], [-7.05, 6.39, 48.25], [-9.7, 5.11, 47.79], [-8.56, 8.95, 47.8], [-5.96, 6.54, 45.66], [-7.11, 2.71, 45.65], [-9.59, 9.01, 44.98], [-9.65, 4.08, 44.97], [-8.25, 6.52, 44.14], [-7.12, 0.4, 44.14], [-4.6, 7.88, 42.21], [-5.74, 4.03, 42.22], [-2.09, 6.53, 41.42], [-7.12, 6.52, 41.42], [-9.64, 5.16, 40.63], [-8.51, 9.01, 40.63], [-5.99, 6.52, 38.7], [-7.12, 2.67, 38.7], [-9.64, 9.02, 37.91], [-9.64, 4.03, 37.91], [-8.25, 6.52, 37.11], [-7.12, 0.4, 37.12], [-4.6, 7.88, 35.18], [-5.74, 4.03, 35.19], [-2.09, 6.53, 34.4], [-7.12, 6.52, 34.39], [-9.64, 5.16, 33.61], [-8.51, 9.01, 33.6], [-5.99, 6.52, 31.68], [-7.12, 2.67, 31.67], [-9.65, 9.06, 31.06], [-9.72, 3.98, 31.0], [-8.36, 6.48, 30.19], [-7.24, 0.4, 30.05], [-4.54, 8.41, 27.96], [-6.5, 4.8, 28.22], [-2.3, 5.62, 26.83], [-6.36, 6.64, 26.12], [-9.94, 4.62, 26.31], [-7.81, 9.13, 26.0]], "largest_force_eV_per_A": 0.056}, "notes_on_the_results": {"warnings": ["HfO₂'s bare levels, and so the dipole, are those of its partly filled plane, and may be far from a real surface's. So may the line-up, where the crystals hardly bond.", "The joined cell has rearranged, moving an atom of Te in MgTe₂ by 1.9 Å, and another search could end elsewhere."]}, "run_times": ["structure search with the learned potential PET-MAD and D3 (252 atoms): 460 s on 16 vCPUs (Intel Xeon).", "r²SCAN+rVV10 potentials and edges of a bulk crystal in our DFT code, 2 runs (12 to 24 atoms): 6 to 12 s each on 16 vCPUs (AMD EPYC, Intel Xeon).", "HSE06 band edges of a bulk crystal in our DFT code (24 atoms): 25 s on 60 vCPUs (AMD EPYC).", "HSE06 band edges of a bulk crystal in our DFT code (12 atoms): 18 s on 16 vCPUs (AMD EPYC).", "r²SCAN+rVV10 relaxation of a slab in our DFT code, 4 runs (84 to 252 atoms): 96 to 4,073 s each on 16 vCPUs (Intel Xeon).", "r²SCAN+rVV10 single point of a slab in our DFT code, 3 runs (84 to 252 atoms): 69 to 437 s each on 16 vCPUs (Intel Xeon)."]}